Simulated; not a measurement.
{"series": "Pairs of N on a site of O with a defect between the sites in β-Ga2O3, at the charge +2", "what_changes": "the partner", "about": "These values are gathered from the members' own records, and the series may have further members that aren't given here. A pair of members is compared in the methods that have both. The methods disagree on it if two put it in opposite orders, each by more than any stated margin, and it's otherwise too close to tell if one is within that margin. Signs are counted likewise. A percentage is null where the mean size is within the margin. Agreement between methods doesn't show that they're right.", "quantities": [{"quantity": "the relaxation volume with the Fermi level tied to the conduction band's edge, in Å³", "methods_and_checks": ["Plane-wave PAW DFT, from supercells' stresses, with each method on its own lattice. Against measurements, and as a share of their mean size, HSE06 missed the volumes of 12 dopants in Si, Ge, GaAs and diamond by 20% on average, the pressure shifts of 16 levels in Si, Ge, GaAs and InP by 19%, and the traceless dipoles of 6 defects in Si and diamond by 26%, with every clear sign right. Most of those levels' shifts are largely the band's own. No other host was checked, and so no oxide or nitride."], "members": [{"member": "an interstitial Ga", "HSE06": 31.6, "DD-r²SCAN": 30.8, "r²SCAN": 31.1}, {"member": "an interstitial H", "note": "In the search this pair lay above its separated parts at every Fermi level, so it isn't bound, and would last only while they can't move.", "HSE06": 20.7, "DD-r²SCAN": 20.2, "r²SCAN": 20.3}], "agreement": {"margin": 0.7, "all methods": {"on_each_member's_sign": {"agree": 2, "disagree": 0}, "on_each_pair's_order": {"agree": 1, "disagree": 0}}, "DD-r²SCAN against HSE06": {"on_each_member's_sign": {"agree": 2, "disagree": 0}, "on_each_pair's_order": {"agree": 1, "disagree": 0}, "mean_difference": -0.65, "mean_absolute_difference_as_percent_of_the_mean_size": 2.5, "mean_absolute_difference_in_changes_between_members_as_percent_of_their_mean_size": 2.8}, "r²SCAN against HSE06": {"on_each_member's_sign": {"agree": 2, "disagree": 0}, "on_each_pair's_order": {"agree": 1, "disagree": 0}, "mean_difference": -0.45, "mean_absolute_difference_as_percent_of_the_mean_size": 1.7, "mean_absolute_difference_in_changes_between_members_as_percent_of_their_mean_size": 0.9}}}]}